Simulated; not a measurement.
{"series": "Adsorption of the hydrides of Si, P, S and Cl on hydroxylated hexagonal La₂O₃(0001), with 10.0 OH per nm², beyond DFT", "what_changes": "the element", "about": "These values are gathered from the members' own records, and the series may have further members that aren't given here. A pair of members is compared in the methods that have both. The methods disagree on it if two put it in opposite orders, each by more than any stated margin, and it's otherwise too close to tell if one is within that margin. Signs are counted likewise. A percentage is null where the mean size is within the margin. Agreement between methods doesn't show that they're right.", "quantities": [{"quantity": "adsorption energy, in eV", "methods_and_checks": ["Plane-wave PAW DFT, with one adsorbate in a periodic slab's cell. A learned potential proposed the poses, r²SCAN+rVV10 relaxed the best, and the other functionals took its lowest structure, which they relaxed again on metals and left as it was elsewhere, so another form may be lower in them. Each value is for the lowest structure found in which the adsorbate stays whole, counted from the clean slab and the free adsorbate, and is negative for binding. A member that reacted in every start, or in effect in its lowest structure, is missing. Reactions weren't searched for and no barrier was calculated, so a member with no remark on a lower product may be only metastable too. Members can also differ in their cell, as each one's coverage shows, and unlike surfaces in their slab's thickness and in how fully they're ended. The methods beyond DFT are single points on r²SCAN+rVV10's structures. The RPA takes the whole slab and PBEsol's orbitals, and rSE adds renormalised single excitations. A CCSD(T)-corrected value is RPA+rSE's on the slab, or failing that r²SCAN+rVV10's, plus CCSD(T)'s difference from it on a capped cluster."], "members": [{"member": "SiH4", "note": "0.8 per nm²; Si bonded to the surface's O at 1.94 Å; counted from a metastable form of the clean slab; in r²SCAN+rVV10 its class is unchecked against measurements; in RPA+rSE its class is unchecked against measurements; a value beyond DFT has a doubt", "RPA+rSE": -0.29, "RPA": -0.16, "r²SCAN+rVV10": -0.39, "rev-vdW-DF2": -0.25, "RPBE-D3": -0.23, "HSE06-D3": -0.56, "ωB97M-V": -0.38}, {"member": "H2S", "note": "0.8 per nm²; S partly bonded to the surface's La at 3.58 Å, hydrogen-bonded; counted from a metastable form of the clean slab; the search also met a lower product of a reaction, at -1.32 eV in r²SCAN+rVV10; in r²SCAN+rVV10 its class is unchecked against measurements; in RPA+rSE its class is unchecked against measurements", "RPA+rSE": -0.49, "RPA": -0.31, "r²SCAN+rVV10": -0.54, "rev-vdW-DF2": -0.46, "RPBE-D3": -0.43, "HSE06-D3": -0.61, "ωB97M-V": -0.43}, {"member": "HCl", "note": "0.8 per nm²; no bond to the surface; counted from a metastable form of the clean slab; the search also met a lower product of a reaction, at -2.22 eV in r²SCAN+rVV10; in r²SCAN+rVV10 its class is unchecked against measurements; in RPA+rSE its class is unchecked against measurements; a value beyond DFT has a doubt", "RPA+rSE": -0.19, "RPA": -0.1, "r²SCAN+rVV10": -0.19, "rev-vdW-DF2": -0.16, "RPBE-D3": -0.19, "HSE06-D3": -0.22, "ωB97M-V": -0.17}], "agreement": {"margin": 0.05, "all methods": {"on_each_member's_sign": {"agree": 3, "disagree": 0}, "on_each_pair's_order": {"agree": 1, "disagree": 0, "too_close_to_tell": 2}}, "RPA against RPA+rSE": {"on_each_member's_sign": {"agree": 3, "disagree": 0}, "on_each_pair's_order": {"agree": 3, "disagree": 0}, "mean_difference": 0.133, "mean_absolute_difference_as_percent_of_the_mean_size": 41.2, "mean_absolute_difference_in_changes_between_members_as_percent_of_their_mean_size": 30.0}, "r²SCAN+rVV10 against RPA+rSE": {"on_each_member's_sign": {"agree": 3, "disagree": 0}, "on_each_pair's_order": {"agree": 3, "disagree": 0}, "mean_difference": -0.05, "mean_absolute_difference_as_percent_of_the_mean_size": 15.5, "mean_absolute_difference_in_changes_between_members_as_percent_of_their_mean_size": 33.3}, "rev-vdW-DF2 against RPA+rSE": {"on_each_member's_sign": {"agree": 3, "disagree": 0}, "on_each_pair's_order": {"agree": 3, "disagree": 0}, "mean_difference": 0.0333, "mean_absolute_difference_as_percent_of_the_mean_size": 10.3, "mean_absolute_difference_in_changes_between_members_as_percent_of_their_mean_size": 3.3}, "RPBE-D3 against RPA+rSE": {"on_each_member's_sign": {"agree": 3, "disagree": 0}, "on_each_pair's_order": {"agree": 2, "disagree": 0, "too_close_to_tell": 1}, "mean_difference": 0.04, "mean_absolute_difference_as_percent_of_the_mean_size": 12.4, "mean_absolute_difference_in_changes_between_members_as_percent_of_their_mean_size": 20.0}, "HSE06-D3 against RPA+rSE": {"on_each_member's_sign": {"agree": 3, "disagree": 0}, "on_each_pair's_order": {"agree": 2, "disagree": 0, "too_close_to_tell": 1}, "mean_difference": -0.14, "mean_absolute_difference_as_percent_of_the_mean_size": 43.3, "mean_absolute_difference_in_changes_between_members_as_percent_of_their_mean_size": 80.0}, "ωB97M-V against RPA+rSE": {"on_each_member's_sign": {"agree": 3, "disagree": 0}, "on_each_pair's_order": {"agree": 2, "disagree": 0, "too_close_to_tell": 1}, "mean_difference": -0.00333, "mean_absolute_difference_as_percent_of_the_mean_size": 17.5, "mean_absolute_difference_in_changes_between_members_as_percent_of_their_mean_size": 50.0}}}]}